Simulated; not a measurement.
{"series": "Adsorption of NF3 on wurtzite ZnO(10-10)", "what_changes": "how the surface is ended", "about": "These values are gathered from the members' own records, and the series may have further members that aren't given here. A pair of members is compared in the methods that have both. The methods disagree on it if two put it in opposite orders, each by more than any stated margin, and it's otherwise too close to tell if one is within that margin. Signs are counted likewise. A percentage is null where the mean size is within the margin. Agreement between methods doesn't show that they're right.", "quantities": [{"quantity": "adsorption energy, in eV", "methods_and_checks": ["Plane-wave PAW DFT, with one adsorbate in a periodic slab's cell. A learned potential proposed the poses, r²SCAN+rVV10 relaxed the best, and the other functionals took its lowest structure, which they relaxed again on metals and left as it was elsewhere, so another form may be lower in them. Each value is for the lowest structure found in which the adsorbate stays whole, counted from the clean slab and the free adsorbate, and is negative for binding. A member that reacted in every start, or in effect in its lowest structure, is missing. Reactions weren't searched for and no barrier was calculated, so a member with no remark on a lower product may be only metastable too. Members can also differ in their cell, as each one's coverage shows, and unlike surfaces in their slab's thickness and in how fully they're ended."], "members": [{"member": "bare wurtzite ZnO(10-10)", "note": "0.7 per nm²; N partly bonded to the surface's Zn at 2.36 Å; the search also met a lower product of a reaction, at -2.95 eV in r²SCAN+rVV10; its class is unchecked against measurements", "r²SCAN+rVV10": -0.42, "rev-vdW-DF2": -0.26, "RPBE-D3": -0.17, "HSE06-D3": -0.3, "ωB97M-V": -0.38}, {"member": "fluorinated wurtzite ZnO(10-10), with 11.9 F per nm²", "note": "0.7 per nm²; no bond to the surface; counted from a metastable form of the clean slab; the search also met a lower product of a reaction, at -4.60 eV in r²SCAN+rVV10; its class is unchecked against measurements", "r²SCAN+rVV10": -0.36, "rev-vdW-DF2": -0.15, "RPBE-D3": -0.02, "HSE06-D3": -0.15, "ωB97M-V": -0.29}, {"member": "hydroxylated wurtzite ZnO(10-10), with 3.0 terminal OH, 3.0 bridging OH and 3.0 H₂O per nm²", "note": "0.7 per nm²; no bond to the surface; the search also met a lower product of a reaction, at -3.95 eV in r²SCAN+rVV10; its class is unchecked against measurements", "r²SCAN+rVV10": -0.3, "rev-vdW-DF2": -0.17, "RPBE-D3": -0.13, "HSE06-D3": -0.15, "ωB97M-V": -0.25}], "agreement": {"margin": 0.05, "all methods": {"on_each_member's_sign": {"agree": 2, "disagree": 0, "too_close_to_tell": 1}, "on_each_pair's_order": {"agree": 1, "disagree": 1, "too_close_to_tell": 1}}, "rev-vdW-DF2 against r²SCAN+rVV10": {"on_each_member's_sign": {"agree": 3, "disagree": 0}, "on_each_pair's_order": {"agree": 2, "disagree": 0, "too_close_to_tell": 1}, "mean_difference": 0.167, "mean_absolute_difference_as_percent_of_the_mean_size": 46.3, "mean_absolute_difference_in_changes_between_members_as_percent_of_their_mean_size": 66.7}, "RPBE-D3 against r²SCAN+rVV10": {"on_each_member's_sign": {"agree": 2, "disagree": 0, "too_close_to_tell": 1}, "on_each_pair's_order": {"agree": 1, "disagree": 1, "too_close_to_tell": 1}, "mean_difference": 0.253, "mean_absolute_difference_as_percent_of_the_mean_size": 70.4, "mean_absolute_difference_in_changes_between_members_as_percent_of_their_mean_size": 141.7}, "HSE06-D3 against r²SCAN+rVV10": {"on_each_member's_sign": {"agree": 3, "disagree": 0}, "on_each_pair's_order": {"agree": 2, "disagree": 0, "too_close_to_tell": 1}, "mean_difference": 0.16, "mean_absolute_difference_as_percent_of_the_mean_size": 44.4, "mean_absolute_difference_in_changes_between_members_as_percent_of_their_mean_size": 75.0}, "ωB97M-V against r²SCAN+rVV10": {"on_each_member's_sign": {"agree": 3, "disagree": 0}, "on_each_pair's_order": {"agree": 2, "disagree": 0, "too_close_to_tell": 1}, "mean_difference": 0.0533, "mean_absolute_difference_as_percent_of_the_mean_size": 14.8, "mean_absolute_difference_in_changes_between_members_as_percent_of_their_mean_size": 25.0}}}]}